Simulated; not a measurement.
{"formula": "Sc3Rh3Ga8", "space_group": "Immm", "property": "orbital make-up of the electronic states", "method": {"name": "r²SCAN, with Löwdin's projections of the states", "program": "our DFT code", "known_error": "In our tests on 61 crystals, our DFT code and VASP agreed within 0.05 eV on a centre and 1 point on a share nine times in ten, but another choice of orbitals often changes a share by 10 to 60% of itself, and typically moves a centre by 0.1 eV, or by 0.3 for an early metal's d and 0.7 for a metal's p."}, "notes": ["Our DFT code projects the states on free atoms' orbitals, made orthogonal by Löwdin's method, and our own script averages over energy, so counts and shares are approximate.", "A shell's centre is the mean energy of the middle 80% of its filled states, over all its element's atoms, and its marks are the means around their 10% and 90% points. Its count includes its share of the bonds, so a formally empty shell has one too.", "Energies are from the Fermi level, and states are counted down to −12 eV, or −17 for Sc 3d, Ga 4s and Ga 4p. A shell may have gaps between its marks, so its centre is a mean and needn't be a level. Weight in a distant band can pull a mark far out, and the centre too.", "Densities of states are of both spins, and are converged to about 5%, except beside narrow peaks and in dips. Those at the Fermi level are averaged over about 0.1 eV, so beside a steep edge they take in its tail.", "The rest of the states lies in shells that aren't named, such as most elements' outer s, or in no orbital, as between the atoms. Most metals' empty p shells aren't projected on, so their neighbours' counts and shares take in part of that weight.", "The d shell of Sc is wide enough to take in part of the neighbours' states, so its weight in the filled states and at the Fermi level can be too high."], "structure": {"cell": {"a": 4.052, "b": 9.617, "c": 11.99}, "sites": [["Sc", "2a", 0, 0, 0], ["Sc", "4i", 0, 0, 0.3325], ["Rh", "2d", 0.5, 0, 0.5], ["Rh", "4h", 0, 0.2164, 0.5], ["Ga", "8l", 0, 0.2858, 0.1257], ["Ga", "8l", 0, 0.373, 0.3319]], "relaxed_in": "r²SCAN", "starting_structure": "a guess, made by putting other elements into a known structure and scaling its cell"}, "values": {"filled_shells": {"Sc 3d": {"electrons_per_atom": 1.8, "centre_eV": -1.97, "lower_mark_eV": -5.9, "upper_mark_eV": -0.3}, "Rh 4d": {"electrons_per_atom": 8.4, "centre_eV": -2.75, "lower_mark_eV": -4.7, "upper_mark_eV": -1.1}, "Ga 4s": {"electrons_per_atom": 1.0, "centre_eV": -7.07, "lower_mark_eV": -10.0, "upper_mark_eV": -2.5}, "Ga 4p": {"electrons_per_atom": 2.3, "centre_eV": -3.52, "lower_mark_eV": -8.1, "upper_mark_eV": -0.7}}, "states_at_the_fermi_level_per_eV_per_atom": 0.49, "mean_states_per_eV_per_atom_in_ranges_from_the_fermi_level": {"−1.5 to 0 eV": 0.56, "−0.3 to 0 eV": 0.49, "0 to 0.3 eV": 0.41, "0 to 1.5 eV": 0.35}, "shares_at_the_fermi_level_percent": {"Ga 4p": 36, "Sc 3d": 32, "Rh 4d": 24, "Ga 4s": 3, "the rest": 5}, "states_at_the_fermi_level_per_eV_per_atom_of_its_element": {"Sc 3d": 0.72, "Rh 4d": 0.54, "Ga 4s": 0.029, "Ga 4p": 0.31}}, "ground_state": {"method": "r²SCAN", "program": "our DFT code", "energy_above_hull_meV_per_atom": 81, "magnetic_order": "none"}, "notes_on_the_results": {"notes": ["Within 1.5 eV of the Fermi level the density of states, per eV and atom and averaged over about 0.1 eV, is highest (0.78) at −1.40 eV. Within 1.5 eV of the Fermi level it is lowest (0.21) at +1.05 eV."]}, "run_times": {"this_property": ["Our DFT code, r²SCAN single point with density of states (14 atoms, 10×10×10 k-mesh, 18×18×18 k-mesh for the density of states): 1.9 min on 16 vCPUs (AMD EPYC)."]}}